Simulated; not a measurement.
{"formula": "Zr3SnO4F6", "space_group": "Fm-3m", "property": "elastic stiffness", "method": {"name": "r²SCAN, from the stresses under small strains with the atoms relaxed, at 0 K", "program": "dft", "known_error": "In our tests of r²SCAN on semiconductors and insulators without moments, the bulk modulus was typically 6% from the measured one (167 crystals), and the shear modulus 4%, mostly too high (57)."}, "notes": ["The values leave out spin–orbit coupling.", "The remaining notes are on the crystal's structure and ground state.", "The gap in r²SCAN is typically 20 to 30% too narrow, by our tests."], "caution": "Some of these results are doubtful; see the notes after them.", "values": {"bulk_modulus_GPa": null, "shear_modulus_GPa": null, "young_modulus_GPa": null, "poisson_ratio": null, "elastically_stable": null, "elastic_constants_GPa": null, "density_g_per_cm3": 5.82}, "structure": {"cell": {"a": 10.917}, "sites": [["Zr", "24e", 0.2764, 0, 0], ["Sn", "8c", 0.25, 0.25, 0.25], ["O", "32f", 0.3831, 0.3831, 0.3831], ["F", "48h", 0, 0.1639, 0.1639]], "relaxed_in": "r²SCAN", "starting_structure": "a guess, made by putting other elements into another crystal's structure, and relaxing or resizing it with learned potentials"}, "ground_state": {"method": "r²SCAN", "program": "dft", "energy_above_hull_meV_per_atom": 0, "magnetic_order": "none"}, "notes_on_the_results": {"notes": ["A strain of about 1% moves atoms by up to 0.22 Å, too far for the stresses to be taken as linear in it, so there are no reliable elastic constants. The crystal is very soft along that motion, or unstable. Atoms of the site Sn move furthest, one of them roughly along b, under the strain ε₂ = +1%, ε₅ = −1.5%.", "A linear fit to the stresses all the same gives, in GPa, C₁₁ = 234, C₁₂ = 105, C₄₄ = 72.3 (atoms relaxed under strains of about 1%). Hill's mean of those gives a bulk modulus of 148 GPa and a shear modulus of 69.3 GPa. These numbers may be far off, and don't count as results."]}, "run_times": {"this_property": ["r²SCAN relaxation in a fixed cell for the elastic constants, 2 runs (28 atoms, 4×4×4 k-mesh, 8 steps): 24 to 30 s each on 16 vCPUs (AMD EPYC)."]}}